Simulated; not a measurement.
{"material": "P-62m TaN(11-20) on I-4m2 KGa₃(112)", "family": "metals on semiconductors and insulators", "design": {"substrate": "KGa3", "film": "TaN", "fit": 1}, "method": "One abrupt interface between two stoichiometric slabs in vacuum, at 0 K, with the film strained to the substrate. Indices are on the axes of each space group's standard setting. Each crystal was relaxed beforehand in r²SCAN+rVV10 in VASP. The learned potential PET-MAD ranked its faces and endings, and with D3 chose the arrangement, and but for magnetic metals and some other magnets set the film's thinning and inner displacements and each slab's far face, which DFT holds as they are. r²SCAN+rVV10 in our DFT code (PAW, 480 eV, dipole correction) relaxed up to 6 Å on each side of the interface, and the same atoms of each slab alone, for up to three pairs of endings. The values are those of the pair with the highest work of separation less the cost of its two cuts, which is the potential's less what the bare slabs gain in DFT. That pair's bare film is then compared, by its shape, with a table, made once beforehand, of the substrates that this library's calculations relaxed for the same cut of its face. Here the most like of them lies clearly above the lowest in a cell that tiles this one, of those with no more paired anions. So the film is also started from that lowest slab, strained to fit, and relaxed and run in the same way as the search's. It ends 0.67 J/m² lower, so the work of separation, the film's bare levels and the dipole are that film's. Band edges are those of the unstrained bulk crystals in HSE06, plus any spin–orbit shift, lined up by the atoms' potentials in each slab's middle, and followed to the interface along any field there. The spin–orbit shifts of KGa₃ are from r²SCAN in VASP.", "check_against_measurements": {"summary": "The barriers were compared with published measurements on 249 pairs, whatever face was measured and with a pair's two barriers related by its measured gap, and were 0.45 eV off for electrons and 0.53 for holes (root mean square), with the largest misses on wide gaps. Their differences between two substrates under one metal beat predicting none, though for electrons only narrowly without the gaps of over 5 eV, but those between two metals on one substrate didn't: they were 0.44 eV off against 0.38, though 70% of those measured at 0.2 eV or more had the right sign. The works were compared with those of 62 pairs, mostly from liquid drops on ceramics or glass and then raised by 28% (the median by which the solid metals' calculated surface energies exceed their liquids' measured surface tensions), and were 0.76 J/m² too high on average, most of all on nitrides, SiC and diamond, and their differences were worse than predicting none (1.04 against 0.54 J/m²). The dipole is unchecked. Where two metals' barriers were calculated to differ by 0.65 eV or more, the measured difference was typically a third of that, so a ranking of metals is the calculation's, and may not hold in real contacts. The 25 electron barriers that were calculated at 0.6 eV or less, with 1.5 eV or more for holes, were 0.5 eV too low on average. About a fifth of the library was added after this comparison: most of its magnets, ordered alloys and semimetals, every crystal of over 24 atoms, and those with Pr, Nd or a noble gas. Eleven electron barriers with those metals, seven of them Cr's, were then 0.77 eV off, or 0.43 without Cr on BN, which was 2.2 eV too low. Three more were stopped unfinished.", "properties": {"electron barrier": {"bar": "missed, with an error in a change of substrate of 0.63 eV, against a bar of 0.40 and 1.31 for predicting no change", "least_change_taken_as_resolved": "0.65 eV"}, "hole barrier": {"bar": "missed, with an error in a change of substrate of 0.80 eV, against a bar of 0.40 and 1.71 for predicting no change", "least_change_taken_as_resolved": "0.8 eV"}}, "failed": {"a barrier's change between two metals on one substrate": "an error of 0.44 eV, against a bar of 0.40 and 0.38 for predicting no change", "work of separation": "an error in a change of 1.04 J/m², against a bar of 0.45 and 0.54 for predicting no change"}}, "known_limit": "Against measurements of liquid metals on crystals with a gap, this method's works of separation did worse than predicting no change. They are those of ideal, clean faces, and can be many times the measured ones, above all on diamond, SiC and nitrides. Our DFT code often warns that a k-mesh, which is shifted off Γ, lacks the crystal's symmetry. For 107 bulk crystals with that warning, the HSE06 gaps were within 0.1 eV of VASP's. Its effect on the slabs is untested.", "warnings": ["Nothing tests how far the two crystals would react in time, or whether this interface could be grown. Other faces, endings or oxygen contents can give very different values."], "caution": "Some of these results are doubtful; see the notes after them.", "substrate": {"formula": "KGa3", "space_group": "I-4m2", "lattice_lengths_A": [6.18, 6.18, 14.661], "face": "(112)", "cells_in_the_ending": 1, "outer_planes_before_relaxing": "Ga, Ga at 0.5 Å, KGa at 0.9 Å, Ga at 1.5 Å (the cut goes through a plane of Ga₂, and leaves it partly filled, with Ga)", "on_the_relaxed_bare_face": "each element's outermost atom lies at a depth of 0.0 Å for Ga and 0.3 Å for K", "hse06_gap_eV": 0.52, "r2scan_rvv10_gap_without_spin_orbit_coupling_eV": 0.38, "spin_orbit_coupling_included": true, "bare_ionisation_energy_eV": 3.65, "bare_electron_affinity_eV": 3.13}, "film": {"formula": "TaN", "space_group": "P-62m", "lattice_lengths_A": [5.193, 5.193, 2.905], "face": "(11-20)", "cells_in_the_ending": 1, "outer_planes_before_relaxing": "N₂, N at 0.5 Å, Ta₃ at 1.0 Å, N₂ at 2.6 Å", "on_the_relaxed_bare_face": "each element's outermost atom lies at a depth of 0.0 Å for N and 0.6 Å for Ta", "note": "The lattice lengths are the unstrained crystal's, and the bare levels the strained film's.", "bare_work_function_eV": 5.06}, "fit": "3 cells of TaN(11-20) on 1 of KGa₃(112), with [0001] along [11-1], in 74.6 Å² and 162 atoms; the film is strained by −2.1% and −2.8% in the plane and +2.1% along its normal", "values": {"electron_barrier_eV": 0.39, "hole_barrier_eV": 0.13, "work_of_separation_J_per_m2": null, "shortest_distance_across_A": 1.91, "interface_dipole_eV": 1.54}, "standard_errors": {}, "definitions": {"electron_barrier_eV": "The substrate's conduction edge less the Fermi level.", "hole_barrier_eV": "The Fermi level less the substrate's valence edge.", "work_of_separation_J_per_m2": "The energy to part the interface into two relaxed slabs, with the film still strained.", "shortest_distance_across_A": "The shortest distance between an atom of the substrate and one of the film.", "interface_dipole_eV": "How far joining raises the film's levels against the substrate's, from where a common vacuum level puts them."}, "search": ["KGa₃ ends, before relaxing and in one cell of its face, in Ga, Ga at 0.5 Å, KGa at 0.9 Å, Ga at 1.5 Å (the cut goes through a plane of Ga₂, and leaves it partly filled, with Ga)", "TaN ends, before relaxing and in one cell of its face, in N₂, N at 0.5 Å, Ta₃ at 1.0 Å, N₂ at 2.6 Å"], "other_endings": [], "bonding": "shortest distance across 1.91 Å (N–Ga, the film's atom first); contacts within 1.17 times their covalent radii and 0.7 Å of both atoms' shortest: N–Ga 9.4 per nm² at 1.91–2.13 Å, N–K 4.0 per nm² at 2.82–3.09 Å, Ta–K 4.0 per nm² at 3.30–3.65 Å", "structure": {"cell_A": [[8.534, 0.0, 0.0], [0.0, 8.739, 0.0], [0.0, 0.0, 48.0]], "symbols": "Ga Ga K Ga Ga K Ga Ga Ga K Ga Ga Ga Ga K Ga Ga K Ga Ga Ga K Ga Ga Ga Ga K Ga Ga K Ga Ga Ga K Ga Ga Ga Ga K Ga Ga K Ga Ga Ga K Ga Ga Ga Ga K Ga Ga K Ga Ga Ga K Ga Ga Ga Ga K Ga Ga K Ga Ga Ga K Ga Ga Ta Ta Ta N N N Ta Ta Ta N N N Ta Ta Ta N N N Ta Ta Ta N N N Ta Ta Ta N N N Ta Ta Ta N N N Ta Ta Ta N N N Ta Ta Ta N N N Ta Ta Ta N N N Ta Ta Ta N N N Ta Ta Ta N N N Ta Ta Ta N N N Ta Ta Ta N N N Ta Ta Ta N N N Ta Ta Ta N N N", "substrate_atoms": 72, "positions_from_the_learned_potential_A": [[2.96, 5.06, 6.51], [1.63, 7.28, 7.08], [3.1, 1.65, 7.04], [0.59, 4.92, 7.6], [3.98, 7.16, 7.97], [5.92, 4.33, 7.96], [5.93, 8.63, 8.32], [8.1, 7.51, 8.47], [2.68, 5.32, 9.27], [0.11, 2.16, 9.31], [1.94, 7.78, 9.76], [0.24, 5.7, 10.07], [5.17, 1.27, 10.22], [3.61, 3.45, 10.73], [5.41, 6.44, 11.17], [2.81, 0.91, 11.21], [6.07, 2.99, 11.72], [8.12, 0.0, 12.06], [8.12, 4.37, 12.06], [1.61, 3.03, 12.41], [4.87, 0.9, 12.95], [2.3, 6.55, 12.99], [4.15, 3.47, 13.38], [2.48, 1.34, 13.86], [7.46, 5.71, 14.01], [5.79, 7.84, 14.5], [7.64, 2.18, 14.89], [5.07, 5.27, 14.92], [8.33, 7.4, 15.47], [1.82, 4.37, 15.82], [1.82, 0.0, 15.82], [3.85, 7.4, 16.16], [7.1, 5.27, 16.71], [4.53, 2.18, 16.74], [6.39, 7.84, 17.13], [4.72, 5.71, 17.62], [1.16, 1.34, 17.77], [8.02, 3.47, 18.25], [1.35, 6.55, 18.64], [7.31, 0.9, 18.68], [2.03, 3.03, 19.22], [4.06, 0.0, 19.57], [4.06, 4.37, 19.57], [6.09, 3.03, 19.92], [0.81, 0.9, 20.46], [6.77, 6.55, 20.5], [0.09, 3.47, 20.88], [6.96, 1.34, 21.37], [3.4, 5.71, 21.52], [1.73, 7.84, 22.01], [3.58, 2.18, 22.4], [1.02, 5.27, 22.43], [4.27, 7.4, 22.97], [6.34, 4.61, 23.19], [6.34, 8.67, 23.44], [8.4, 7.29, 23.82], [3.08, 5.33, 24.16], [0.37, 1.97, 23.92], [2.29, 7.9, 24.57], [0.58, 5.33, 25.2], [5.72, 1.23, 25.56], [4.4, 3.62, 25.47], [6.38, 6.6, 27.46], [3.15, 1.15, 25.92], [6.88, 3.44, 26.43], [0.19, 0.39, 27.21], [0.15, 3.67, 28.36], [1.94, 3.5, 26.45], [5.88, 1.48, 28.24], [2.76, 6.62, 27.64], [4.45, 3.66, 27.96], [3.0, 1.51, 28.37], [4.43, 2.68, 41.49], [5.85, 5.52, 41.18], [5.85, 8.57, 41.18], [4.43, 7.05, 41.14], [4.43, 4.23, 40.22], [4.42, 1.13, 40.22], [4.43, 7.04, 38.82], [5.85, 1.21, 38.61], [5.85, 4.14, 38.61], [4.43, 2.67, 38.05], [4.43, 8.68, 37.64], [4.42, 5.4, 37.64], [4.42, 2.67, 36.05], [5.85, 5.57, 36.01], [5.85, 8.51, 36.01], [4.42, 7.04, 35.44], [4.42, 4.35, 34.95], [4.42, 0.98, 34.95], [4.43, 7.03, 33.41], [5.85, 1.2, 33.34], [5.85, 4.13, 33.35], [4.42, 2.67, 32.72], [4.43, 8.72, 32.32], [4.43, 5.34, 32.32], [4.43, 2.66, 30.65], [5.86, 5.55, 30.72], [5.84, 8.46, 30.72], [4.42, 7.0, 30.07], [4.42, 4.46, 29.71], [4.44, 0.83, 29.66], [7.27, 2.68, 41.49], [0.16, 5.52, 41.18], [0.16, 8.57, 41.18], [7.27, 7.05, 41.14], [7.27, 4.23, 40.22], [7.27, 1.13, 40.22], [7.27, 7.04, 38.82], [0.16, 1.21, 38.61], [0.16, 4.14, 38.61], [7.27, 2.67, 38.05], [7.27, 8.68, 37.64], [7.27, 5.4, 37.64], [7.27, 2.67, 36.05], [0.16, 5.57, 36.01], [0.16, 8.51, 36.01], [7.27, 7.04, 35.44], [7.27, 4.35, 34.95], [7.27, 0.98, 34.95], [7.27, 7.05, 33.41], [0.16, 1.2, 33.34], [0.16, 4.13, 33.36], [7.27, 2.67, 32.74], [7.28, 8.73, 32.29], [7.27, 5.35, 32.33], [7.27, 2.66, 30.69], [0.16, 5.61, 30.73], [0.16, 8.53, 30.66], [7.27, 7.04, 30.06], [7.3, 4.41, 29.73], [7.23, 0.93, 29.63], [1.58, 2.68, 41.49], [3.01, 5.52, 41.18], [3.0, 8.57, 41.18], [1.58, 7.05, 41.14], [1.58, 4.23, 40.22], [1.58, 1.13, 40.22], [1.58, 7.04, 38.82], [3.0, 1.21, 38.61], [3.0, 4.14, 38.61], [1.58, 2.67, 38.05], [1.58, 8.68, 37.64], [1.58, 5.4, 37.64], [1.58, 2.67, 36.05], [3.0, 5.57, 36.01], [3.0, 8.51, 36.01], [1.58, 7.04, 35.44], [1.58, 4.35, 34.95], [1.58, 0.98, 34.95], [1.58, 7.05, 33.41], [3.0, 1.2, 33.34], [3.0, 4.13, 33.35], [1.58, 2.67, 32.73], [1.57, 8.73, 32.3], [1.57, 5.35, 32.34], [1.58, 2.66, 30.68], [2.99, 5.55, 30.74], [3.01, 8.45, 30.73], [1.58, 7.04, 30.08], [1.55, 4.41, 29.73], [1.61, 0.92, 29.66]], "relaxed_positions_A": [[2.96, 5.06, 6.51], [1.63, 7.28, 7.08], [3.1, 1.65, 7.04], [0.59, 4.92, 7.6], [3.98, 7.16, 7.97], [5.92, 4.33, 7.96], [5.93, 8.63, 8.32], [8.1, 7.51, 8.47], [2.68, 5.32, 9.27], [0.11, 2.16, 9.31], [1.94, 7.78, 9.76], [0.24, 5.7, 10.07], [5.17, 1.27, 10.22], [3.61, 3.45, 10.73], [5.41, 6.44, 11.17], [2.81, 0.91, 11.21], [6.07, 2.99, 11.72], [8.12, 0.0, 12.06], [8.12, 4.37, 12.06], [1.61, 3.03, 12.41], [4.87, 0.9, 12.95], [2.3, 6.55, 12.99], [4.15, 3.47, 13.38], [2.48, 1.34, 13.86], [7.46, 5.71, 14.01], [5.79, 7.84, 14.5], [7.64, 2.18, 14.89], [5.07, 5.27, 14.92], [8.33, 7.4, 15.47], [1.82, 4.37, 15.82], [1.82, 0.0, 15.82], [3.85, 7.4, 16.16], [7.1, 5.27, 16.71], [4.53, 2.18, 16.74], [6.39, 7.84, 17.13], [4.72, 5.71, 17.62], [1.16, 1.34, 17.77], [8.02, 3.47, 18.25], [1.35, 6.55, 18.64], [7.31, 0.9, 18.68], [2.03, 3.03, 19.22], [4.06, 0.0, 19.57], [4.06, 4.37, 19.57], [6.09, 3.03, 19.92], [0.81, 0.9, 20.46], [6.77, 6.55, 20.5], [0.09, 3.47, 20.88], [6.96, 1.34, 21.37], [3.4, 5.71, 21.52], [1.73, 7.84, 22.01], [3.58, 2.18, 22.4], [1.02, 5.27, 22.43], [4.27, 7.4, 22.97], [6.31, 4.55, 23.21], [6.31, 8.7, 23.5], [8.37, 7.3, 23.84], [3.04, 5.36, 24.19], [0.42, 1.89, 23.81], [2.31, 7.95, 24.56], [0.47, 5.28, 25.13], [5.83, 1.45, 25.58], [4.34, 3.69, 25.57], [6.3, 6.68, 27.28], [3.13, 1.21, 25.95], [7.3, 3.6, 26.26], [0.16, 0.37, 27.24], [0.1, 3.73, 28.43], [1.72, 3.42, 26.33], [5.86, 1.45, 28.24], [2.65, 6.53, 27.59], [4.61, 3.7, 27.98], [2.9, 1.59, 28.41], [4.38, 2.66, 41.46], [5.8, 5.51, 41.16], [5.8, 8.56, 41.16], [4.38, 7.03, 41.11], [4.38, 4.21, 40.19], [4.38, 1.11, 40.19], [4.38, 7.03, 38.79], [5.8, 1.2, 38.58], [5.8, 4.12, 38.58], [4.38, 2.66, 38.02], [4.38, 8.67, 37.62], [4.38, 5.39, 37.62], [4.38, 2.65, 36.02], [5.8, 5.55, 35.98], [5.8, 8.5, 35.98], [4.38, 7.03, 35.42], [4.38, 4.34, 34.92], [4.38, 0.97, 34.92], [4.38, 7.02, 33.36], [5.8, 1.2, 33.33], [5.8, 4.11, 33.34], [4.38, 2.65, 32.73], [4.38, 8.74, 32.31], [4.38, 5.3, 32.31], [4.37, 2.64, 30.67], [5.81, 5.55, 30.71], [5.79, 8.46, 30.72], [4.37, 7.01, 30.12], [4.37, 4.47, 29.71], [4.38, 0.84, 29.65], [7.22, 2.66, 41.46], [0.11, 5.51, 41.16], [0.11, 8.56, 41.16], [7.22, 7.03, 41.11], [7.22, 4.21, 40.19], [7.22, 1.11, 40.19], [7.22, 7.03, 38.79], [0.11, 1.2, 38.58], [0.11, 4.12, 38.58], [7.22, 2.66, 38.02], [7.22, 8.67, 37.62], [7.22, 5.39, 37.62], [7.22, 2.65, 36.02], [0.11, 5.55, 35.98], [0.11, 8.5, 35.98], [7.22, 7.03, 35.42], [7.22, 4.34, 34.92], [7.22, 0.97, 34.92], [7.22, 7.04, 33.36], [0.11, 1.2, 33.33], [0.11, 4.12, 33.34], [7.22, 2.66, 32.73], [7.22, 8.75, 32.29], [7.22, 5.31, 32.33], [7.23, 2.65, 30.68], [0.11, 5.58, 30.75], [0.11, 8.51, 30.67], [7.21, 7.03, 30.11], [7.24, 4.43, 29.72], [7.2, 0.89, 29.63], [1.53, 2.66, 41.46], [2.96, 5.51, 41.16], [2.96, 8.56, 41.16], [1.53, 7.03, 41.11], [1.54, 4.21, 40.19], [1.53, 1.11, 40.19], [1.53, 7.03, 38.79], [2.96, 1.2, 38.58], [2.96, 4.12, 38.58], [1.53, 2.66, 38.02], [1.53, 8.67, 37.62], [1.53, 5.39, 37.62], [1.53, 2.65, 36.02], [2.95, 5.55, 35.98], [2.95, 8.5, 35.98], [1.53, 7.03, 35.42], [1.53, 4.34, 34.92], [1.53, 0.97, 34.92], [1.53, 7.04, 33.37], [2.95, 1.2, 33.33], [2.95, 4.11, 33.34], [1.53, 2.66, 32.73], [1.52, 8.75, 32.3], [1.53, 5.31, 32.33], [1.52, 2.65, 30.68], [2.94, 5.54, 30.73], [2.95, 8.46, 30.73], [1.53, 7.03, 30.13], [1.5, 4.45, 29.7], [1.54, 0.88, 29.66]], "largest_force_eV_per_A": 0.056}, "notes_on_the_results": {"warnings": ["Alone, the slab of KGa₃ has states deep in its gap, as a face that isn't fully reconstructed does. Its bare levels, the dipole and the work may therefore be far from a real surface's, and so may the line-up where the crystals hardly bond.", "The joined cell has rearranged, moving an atom of Ga in KGa₃ by 1.5 Å, and another search could end elsewhere.", "Alone, the slab of TaN has rearranged, moving an atom of Ta by 1.4 Å. Its bare levels are that slab's, and the work is measured against it.", "The joined cell is the search's own, and wasn't started again from the lower bare film, so it may not be the lowest. A lower one would have a higher work, and could have another line-up and dipole.", "The comparison with measurements had each search's own bare slabs and joined cell, so it doesn't test a work that is found this way."], "why_null": "Values of work_of_separation_J_per_m2 that aren't known to be sound are left out."}, "run_times": ["structure search with the learned potential PET-MAD and D3 (162 atoms): 296 s on 16 vCPUs (AMD EPYC).", "r²SCAN+rVV10 potentials and edges of a bulk crystal in our DFT code (12 atoms): 23 s on 16 vCPUs (Intel Xeon).", "HSE06 band edges of a bulk crystal in our DFT code (12 atoms): 25 s on 16 vCPUs (Intel Xeon).", "r²SCAN+rVV10 relaxation of a slab in our DFT code, 3 runs (72 to 162 atoms): 67 to 612 s each on 16 vCPUs (AMD EPYC).", "r²SCAN+rVV10 single point of a slab in our DFT code (162 atoms): 537 s on 60 vCPUs (Intel Xeon).", "r²SCAN+rVV10 single point of a slab in our DFT code, 2 runs (72 to 90 atoms): 49 to 87 s each on 16 vCPUs (AMD EPYC).", "r²SCAN+rVV10 relaxation of the film that starts from the table's slab in our DFT code (90 atoms): 119 s on 16 vCPUs (Intel Xeon).", "r²SCAN+rVV10 single point of the film that starts from the table's slab in our DFT code (90 atoms): 92 s on 16 vCPUs (Intel Xeon).", "HSE06 band edges of KGa₃, at listed points and over the zone, in our DFT code (12 atoms): 40 s on 16 vCPUs (AMD EPYC)."]}